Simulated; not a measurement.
{"material": "Fm-3m ErSb(100) on P4mm BaTiO₃(100)", "family": "metals on semiconductors and insulators", "design": {"substrate": "BaTiO3", "film": "ErSb", "fit": 1}, "method": "One abrupt interface between two stoichiometric slabs in vacuum, at 0 K, with the film strained to the substrate. Indices are on the axes of each space group's standard setting. Each crystal was relaxed beforehand in r²SCAN+rVV10 in VASP. The learned potential PET-MAD ranked its faces and endings, and with D3 chose the arrangement, and but for magnetic metals and some other magnets set the film's thinning and inner displacements and each slab's far face, which DFT holds as they are. r²SCAN+rVV10 in our DFT code (PAW, 480 eV, dipole correction) relaxed up to 6 Å on each side of the interface, and the same atoms of each slab alone, for up to three pairs of endings. The values are those of the pair with the highest work of separation less the cost of its two cuts, which is the potential's less what the bare slabs gain in DFT. Band edges are those of the unstrained bulk crystals in HSE06, plus any spin–orbit shift from r²SCAN in VASP, lined up by the atoms' potentials in each slab's middle, and followed to the interface along any field there.", "check_against_measurements": {"summary": "The barriers were compared with published measurements on 249 pairs, whatever face was measured and with a pair's two barriers related by its measured gap, and were 0.45 eV off for electrons and 0.53 for holes (root mean square), with the largest misses on wide gaps. Their differences between two substrates under one metal beat predicting none, though for electrons only narrowly without the gaps of over 5 eV, but those between two metals on one substrate didn't: they were 0.44 eV off against 0.38, though 70% of those measured at 0.2 eV or more had the right sign. The works were compared with those of 62 pairs, mostly from liquid drops on ceramics or glass and then raised by 28% (the median by which the solid metals' calculated surface energies exceed their liquids' measured surface tensions), and were 0.76 J/m² too high on average, most of all on nitrides, SiC and diamond, and their differences were worse than predicting none (1.04 against 0.54 J/m²). The dipole is unchecked. Where two metals' barriers were calculated to differ by 0.65 eV or more, the measured difference was typically a third of that, so a ranking of metals is the calculation's, and may not hold in real contacts. The 25 electron barriers that were calculated at 0.6 eV or less, with 1.5 eV or more for holes, were 0.5 eV too low on average. About a fifth of the library was added after this comparison: most of its magnets, ordered alloys and semimetals, every crystal of over 24 atoms, and those with Pr, Nd or a noble gas. Eleven electron barriers with those metals, seven of them Cr's, were then 0.77 eV off, or 0.43 without Cr on BN, which was 2.2 eV too low. Three more were stopped unfinished.", "properties": {"electron barrier": {"bar": "missed, with an error in a change of substrate of 0.63 eV, against a bar of 0.40 and 1.31 for predicting no change", "least_change_taken_as_resolved": "0.65 eV"}, "hole barrier": {"bar": "missed, with an error in a change of substrate of 0.80 eV, against a bar of 0.40 and 1.71 for predicting no change", "least_change_taken_as_resolved": "0.8 eV"}}, "failed": {"a barrier's change between two metals on one substrate": "an error of 0.44 eV, against a bar of 0.40 and 0.38 for predicting no change", "work of separation": "an error in a change of 1.04 J/m², against a bar of 0.45 and 0.54 for predicting no change"}}, "known_limit": "Against measurements of liquid metals on crystals with a gap, this method's works of separation did worse than predicting no change. They are those of ideal, clean faces, and can be many times the measured ones, above all on diamond, SiC and nitrides. Where our DFT code holds a lanthanide's 4f shell in the core, it uses pslibrary's PAW files with an added f projector. That projector was set by agreement with VASP, so a repeat in VASP isn't wholly independent.", "warnings": ["The 4f electrons of Er are held in the core, as for a trivalent atom, by pslibrary's PAW files with an added f projector that was set by agreement with VASP.", "Nothing tests how far the two crystals would react in time, or whether this interface could be grown. Other faces, endings or oxygen contents can give very different values."], "caution": "Some of these results are doubtful; see the notes after them.", "substrate": {"formula": "BaTiO3", "space_group": "P4mm", "lattice_lengths_A": [3.976, 3.976, 4.038], "face": "(100)", "cells_in_the_ending": 1, "outer_planes_before_relaxing": "TiO₂, BaO at 2.0 Å", "on_the_relaxed_bare_face": "each element's outermost atom lies at a depth of 0.0 Å for O, 0.1 Å for Ti and 1.9 Å for Ba", "hse06_gap_eV": 3.28, "r2scan_rvv10_gap_without_spin_orbit_coupling_eV": 2.21, "spin_orbit_coupling_included": true, "bare_ionisation_energy_eV": 7.46, "bare_electron_affinity_eV": 4.17}, "film": {"formula": "ErSb", "space_group": "Fm-3m", "lattice_lengths_A": [6.12, 6.12, 6.12], "face": "(100)", "cells_in_the_ending": 1, "outer_planes_before_relaxing": "ErSb, ErSb at 3.1 Å", "on_the_relaxed_bare_face": "each element's outermost atom lies at a depth of 0.0 Å for Sb and 0.2 Å for Er", "note": "The lattice lengths are the unstrained crystal's, and the bare levels the strained film's.", "bare_work_function_eV": 4.13}, "fit": "4 cells of ErSb(100) on 5 of BaTiO₃(100), with [01-1] along [02-1], in 80.3 Å² and 157 atoms; the film is strained by +4.3% and +2.7% in the plane and −0.8% along its normal", "values": {"electron_barrier_eV": 0.06, "hole_barrier_eV": 3.22, "work_of_separation_J_per_m2": 1.1, "shortest_distance_across_A": 2.1, "interface_dipole_eV": -0.11}, "standard_errors": {"electron_barrier_eV": 0.2, "hole_barrier_eV": 0.2, "interface_dipole_eV": 0.2}, "definitions": {"electron_barrier_eV": "The substrate's conduction edge less the Fermi level.", "hole_barrier_eV": "The Fermi level less the substrate's valence edge.", "work_of_separation_J_per_m2": "The energy to part the interface into two relaxed slabs, with the film still strained.", "shortest_distance_across_A": "The shortest distance between an atom of the substrate and one of the film.", "interface_dipole_eV": "How far joining raises the film's levels against the substrate's, from where a common vacuum level puts them.", "standard_errors": "Rough allowances for tied endings, a field in a slab, charge in r²SCAN's bands or a semimetal's gap on the k-mesh. They aren't statistical, and leave out the method's own error."}, "search": ["the learned potential PET-MAD, with D3's dispersion, relaxed 32 placings of 2 pairs of endings, and has a work of separation of 1.12 J/m² for this one", "BaTiO₃ ends, before relaxing and in one cell of its face, in TiO₂, BaO at 2.0 Å", "ErSb ends, before relaxing and in one cell of its face, in ErSb, ErSb at 3.1 Å", "the potential has no spin, and was given Y in place of Er"], "other_endings": ["in the same DFT with BaTiO₃ ending in BaO, TiO₂ at 2.0 Å, which ranks 0.37 J/m² behind: electron barrier 1.21 eV, hole barrier 2.07 eV, dipole +2.37 eV and work of separation 0.73 J/m², with a bare ionisation energy of 3.83 eV for BaTiO₃ and Er–O nearest across (its joined cell's furthest atom, of O, moved 1.09 Å; less sure, for the start of a reaction or of mixing)"], "bonding": "shortest distance across 2.10 Å (Er–O, the film's atom first); contacts within 1.17 times their covalent radii and 0.7 Å of both atoms' shortest: Er–O 5.0 per nm² at 2.10–2.22 Å, Sb–Ti 3.7 per nm² at 2.88–3.27 Å", "structure": {"cell_A": [[-7.952, 4.038, 0.0], [-3.976, -8.076, 0.0], [0.0, 0.0, 43.2]], "symbols": "Ba O Ti O O Ba O Ti O O Ba O Ti O O Ba O Ti O O Ba O Ti O O Ba O Ti O O Ba O Ti O O Ba O Ti O O Ba O Ti O O Ba O Ti O O Ba O Ti O O Ba O Ti O O Ba O Ti O O Ba O Ti O O Ba O Ti O O Ba O Ti O O Ba O Ti O O Ba O Ti O O Ba O Ti O O Ba O Ti O O Ba O Ti O O Ba O Ti O O Ba O Ti O O Ba O Ti O O Ba O Ti O O Er Sb Er Sb Er Sb Er Sb Er Sb Er Sb Er Sb Er Sb Er Sb Er Sb Er Sb Er Sb Er Sb Er Sb Er Sb Er Sb", "substrate_atoms": 125, "positions_from_the_learned_potential_A": [[-7.94, -4.02, 6.65], [-5.97, -2.07, 6.61], [-5.95, -1.96, 8.5], [-5.97, -0.07, 8.51], [-7.96, -2.06, 8.52], [-7.95, -4.02, 10.56], [-5.97, -2.07, 10.55], [-5.96, -1.95, 12.52], [-5.96, -0.08, 12.52], [-7.95, -2.06, 12.52], [-7.95, -4.03, 14.51], [-5.96, -2.06, 14.51], [-5.96, -1.95, 16.49], [-5.96, -0.08, 16.49], [-7.95, -2.06, 16.49], [-7.95, -4.03, 18.48], [-5.96, -2.06, 18.48], [-5.98, -1.95, 20.41], [-5.96, -0.09, 20.48], [-7.95, -2.08, 20.48], [-8.02, -4.01, 22.46], [-5.99, -2.06, 22.48], [-5.98, -1.98, 24.37], [-5.92, -0.1, 24.24], [-7.81, -1.93, 24.99], [-7.94, 0.02, 6.65], [-5.97, 1.97, 6.61], [-5.95, 2.07, 8.5], [-9.94, -4.11, 8.51], [-7.96, 1.98, 8.52], [-7.95, 0.01, 10.56], [-5.97, 1.97, 10.55], [-5.96, 2.09, 12.52], [-9.94, -4.12, 12.52], [-7.95, 1.97, 12.52], [-7.95, 0.01, 14.51], [-5.96, 1.97, 14.51], [-5.96, 2.09, 16.49], [-9.94, -4.12, 16.49], [-7.95, 1.97, 16.49], [-7.95, 0.01, 18.48], [-5.96, 1.97, 18.48], [-5.99, 2.08, 20.41], [-9.95, -4.11, 20.46], [-7.94, 1.96, 20.5], [-8.01, -0.06, 22.44], [-5.93, 2.06, 22.41], [-5.82, 1.77, 24.24], [-9.91, -4.81, 25.23], [-7.92, 1.89, 24.22], [-3.97, -4.02, 6.65], [-2.0, -2.07, 6.61], [-1.97, -1.96, 8.5], [-1.99, -0.07, 8.51], [-3.98, -2.06, 8.52], [-3.97, -4.02, 10.56], [-1.99, -2.07, 10.55], [-1.99, -1.95, 12.52], [-1.99, -0.08, 12.52], [-3.98, -2.06, 12.52], [-3.98, -4.03, 14.51], [-1.99, -2.06, 14.51], [-1.99, -1.95, 16.49], [-1.99, -0.08, 16.49], [-3.98, -2.06, 16.49], [-3.98, -4.03, 18.48], [-1.99, -2.06, 18.48], [-1.99, -1.96, 20.42], [-1.95, -0.11, 20.46], [-3.97, -2.07, 20.47], [-3.97, -3.99, 22.45], [-2.06, -2.01, 22.56], [-1.7, -1.97, 24.48], [-1.91, -0.13, 24.87], [-4.21, -2.32, 24.85], [-3.97, 0.02, 6.65], [-5.97, -6.11, 6.61], [-5.95, -6.0, 8.5], [-5.97, -4.11, 8.51], [-3.98, 1.98, 8.52], [-3.97, 0.01, 10.56], [-5.97, -6.1, 10.55], [-5.96, -5.99, 12.52], [-5.96, -4.12, 12.52], [-3.98, 1.97, 12.52], [-3.98, 0.01, 14.51], [-5.96, -6.1, 14.51], [-5.96, -5.99, 16.49], [-5.96, -4.12, 16.49], [-3.98, 1.97, 16.49], [-3.98, 0.01, 18.48], [-5.96, -6.1, 18.48], [-6.0, -5.99, 20.44], [-5.96, -4.13, 20.49], [-3.95, 1.97, 20.47], [-3.9, -0.07, 22.43], [-5.91, -6.19, 22.41], [-6.05, -5.85, 24.3], [-6.08, -4.09, 24.19], [-3.9, 1.85, 24.24], [-3.97, -8.06, 6.65], [-9.95, -2.07, 6.61], [-9.92, -1.96, 8.5], [-9.94, -0.07, 8.51], [-3.98, -6.1, 8.52], [-3.97, -8.06, 10.56], [-9.94, -2.07, 10.55], [-9.94, -1.95, 12.52], [-9.94, -0.08, 12.52], [-3.98, -6.1, 12.52], [-3.98, -8.06, 14.51], [-9.94, -2.06, 14.51], [-9.94, -1.95, 16.49], [-9.94, -0.08, 16.49], [-3.98, -6.1, 16.49], [-3.98, -8.06, 18.48], [-9.94, -2.06, 18.48], [-9.97, -1.98, 20.36], [-9.93, -0.11, 20.5], [-3.91, -6.1, 20.5], [-11.9, -4.01, 22.52], [-9.87, -2.12, 22.75], [-10.18, -1.74, 24.59], [-2.12, -4.0, 24.6], [-4.05, -6.01, 24.44], [-10.78, -2.43, 36.37], [-5.8, 2.62, 36.59], [-5.8, 2.62, 33.46], [-10.77, -2.42, 33.39], [-10.75, -2.37, 30.35], [-5.82, 2.66, 30.44], [-5.79, 2.87, 27.32], [-10.81, -2.28, 27.34], [-6.8, -4.45, 36.37], [-1.83, 0.6, 36.59], [-1.82, 0.6, 33.46], [-6.8, -4.44, 33.39], [-6.76, -4.47, 30.31], [-1.81, 0.59, 30.36], [-1.88, 0.32, 27.1], [-6.66, -4.64, 27.26], [-8.79, 1.61, 36.37], [-7.79, -1.42, 36.59], [-7.79, -1.41, 33.46], [-8.78, 1.62, 33.39], [-8.82, 1.62, 30.33], [-7.78, -1.43, 30.39], [-7.8, -1.55, 27.17], [-8.79, 1.53, 27.31], [-4.81, -0.41, 36.37], [-3.82, -3.44, 36.59], [-3.81, -3.43, 33.46], [-4.81, -0.4, 33.39], [-4.8, -0.41, 30.34], [-3.83, -3.41, 30.33], [-3.87, -3.28, 26.82], [-4.95, -0.27, 27.33]], "relaxed_positions_A": [[-7.94, -4.02, 6.65], [-5.97, -2.07, 6.61], [-5.95, -1.96, 8.5], [-5.97, -0.07, 8.51], [-7.96, -2.06, 8.52], [-7.95, -4.02, 10.56], [-5.97, -2.07, 10.55], [-5.96, -1.95, 12.52], [-5.96, -0.08, 12.52], [-7.95, -2.06, 12.52], [-7.95, -4.03, 14.51], [-5.96, -2.06, 14.51], [-5.96, -1.95, 16.49], [-5.96, -0.08, 16.49], [-7.95, -2.06, 16.49], [-7.95, -4.03, 18.48], [-5.96, -2.06, 18.48], [-5.93, -1.96, 20.43], [-5.97, -0.1, 20.49], [-7.98, -2.09, 20.48], [-8.01, -4.02, 22.47], [-6.01, -2.1, 22.5], [-5.98, -2.01, 24.42], [-5.95, -0.16, 24.21], [-8.01, -1.91, 24.96], [-7.94, 0.02, 6.65], [-5.97, 1.97, 6.61], [-5.95, 2.07, 8.5], [-9.94, -4.11, 8.51], [-7.96, 1.98, 8.52], [-7.95, 0.01, 10.56], [-5.97, 1.97, 10.55], [-5.96, 2.09, 12.52], [-9.94, -4.12, 12.52], [-7.95, 1.97, 12.52], [-7.95, 0.01, 14.51], [-5.96, 1.97, 14.51], [-5.96, 2.09, 16.49], [-9.94, -4.12, 16.49], [-7.95, 1.97, 16.49], [-7.95, 0.01, 18.48], [-5.96, 1.97, 18.48], [-5.91, 2.09, 20.44], [-9.96, -4.12, 20.47], [-7.98, 1.95, 20.5], [-7.97, -0.05, 22.44], [-5.93, 2.05, 22.43], [-5.76, 1.74, 24.28], [-9.91, -4.81, 25.21], [-7.93, 1.9, 24.21], [-3.97, -4.02, 6.65], [-2.0, -2.07, 6.61], [-1.97, -1.96, 8.5], [-1.99, -0.07, 8.51], [-3.98, -2.06, 8.52], [-3.97, -4.02, 10.56], [-1.99, -2.07, 10.55], [-1.99, -1.95, 12.52], [-1.99, -0.08, 12.52], [-3.98, -2.06, 12.52], [-3.98, -4.03, 14.51], [-1.99, -2.06, 14.51], [-1.99, -1.95, 16.49], [-1.99, -0.08, 16.49], [-3.98, -2.06, 16.49], [-3.98, -4.03, 18.48], [-1.99, -2.06, 18.48], [-1.93, -1.94, 20.45], [-1.97, -0.11, 20.45], [-4.02, -2.08, 20.47], [-3.96, -3.98, 22.47], [-2.07, -2.0, 22.54], [-1.68, -1.96, 24.5], [-1.9, -0.1, 24.88], [-4.22, -2.34, 24.87], [-3.97, 0.02, 6.65], [-5.97, -6.11, 6.61], [-5.95, -6.0, 8.5], [-5.97, -4.11, 8.51], [-3.98, 1.98, 8.52], [-3.97, 0.01, 10.56], [-5.97, -6.1, 10.55], [-5.96, -5.99, 12.52], [-5.96, -4.12, 12.52], [-3.98, 1.97, 12.52], [-3.98, 0.01, 14.51], [-5.96, -6.1, 14.51], [-5.96, -5.99, 16.49], [-5.96, -4.12, 16.49], [-3.98, 1.97, 16.49], [-3.98, 0.01, 18.48], [-5.96, -6.1, 18.48], [-5.93, -5.99, 20.45], [-5.98, -4.14, 20.49], [-4.0, 1.97, 20.47], [-3.89, -0.08, 22.43], [-5.94, -6.21, 22.4], [-5.97, -5.87, 24.29], [-6.09, -4.11, 24.18], [-3.9, 1.82, 24.24], [-3.97, -8.06, 6.65], [-9.95, -2.07, 6.61], [-9.92, -1.96, 8.5], [-9.94, -0.07, 8.51], [-3.98, -6.1, 8.52], [-3.97, -8.06, 10.56], [-9.94, -2.07, 10.55], [-9.94, -1.95, 12.52], [-9.94, -0.08, 12.52], [-3.98, -6.1, 12.52], [-3.98, -8.06, 14.51], [-9.94, -2.06, 14.51], [-9.94, -1.95, 16.49], [-9.94, -0.08, 16.49], [-3.98, -6.1, 16.49], [-3.98, -8.06, 18.48], [-9.94, -2.06, 18.48], [-9.93, -1.97, 20.4], [-9.95, -0.11, 20.5], [-3.96, -6.11, 20.49], [-11.86, -4.01, 22.55], [-9.87, -2.11, 22.69], [-10.06, -1.72, 24.56], [-2.1, -3.99, 24.53], [-4.04, -6.01, 24.38], [-10.83, -2.39, 36.25], [-5.86, 2.65, 36.48], [-5.85, 2.66, 33.35], [-10.83, -2.39, 33.28], [-10.8, -2.36, 30.28], [-5.86, 2.68, 30.35], [-5.86, 2.93, 27.28], [-10.86, -2.23, 27.28], [-6.85, -4.41, 36.25], [-1.88, 0.64, 36.48], [-1.88, 0.64, 33.35], [-6.85, -4.41, 33.28], [-6.81, -4.43, 30.25], [-1.87, 0.63, 30.26], [-1.93, 0.4, 27.05], [-6.71, -4.56, 27.19], [-8.84, 1.64, 36.25], [-7.85, -1.38, 36.48], [-7.84, -1.38, 33.35], [-8.84, 1.65, 33.28], [-8.87, 1.66, 30.28], [-7.83, -1.4, 30.29], [-7.87, -1.48, 27.13], [-8.85, 1.57, 27.27], [-4.86, -0.37, 36.25], [-3.87, -3.4, 36.48], [-3.86, -3.4, 33.35], [-4.86, -0.37, 33.28], [-4.86, -0.39, 30.26], [-3.87, -3.38, 30.24], [-3.9, -3.21, 26.88], [-5.02, -0.19, 27.26]], "largest_force_eV_per_A": 0.065}, "notes_on_the_results": {"warnings": ["The Fermi level has reached r²SCAN's own conduction band, whose carriers hold it back, so the barriers are less sure. The edges are read just behind the relaxed atoms.", "ErSb has few states at its Fermi level, which its faces, strain or doping can therefore move, and it's calculated without spin–orbit coupling.", "The crystals have begun to react or mix, and the values include that. These atoms have lost at least half of their shortest bonds to their own crystal, and are bonded to the other: 1 O of BaTiO₃ (from Ti to Er)."]}, "run_times": ["structure search with the learned potential PET-MAD and D3 (157 atoms): 514 s on 16 vCPUs (AMD EPYC).", "r²SCAN+rVV10 potentials and edges of a bulk crystal in our DFT code (5 atoms): 7 s on 16 vCPUs (Intel Xeon).", "HSE06 band edges of a bulk crystal in our DFT code (5 atoms): 14 s on 16 vCPUs (Intel Xeon).", "r²SCAN+rVV10 relaxation of a slab in our DFT code, 5 runs (32 to 157 atoms): 41 to 470 s each on 16 vCPUs (AMD EPYC, Intel Xeon).", "r²SCAN+rVV10 single point of a slab in our DFT code, 4 runs (125 to 157 atoms): 195 to 683 s each on 60 vCPUs (Intel Xeon).", "r²SCAN+rVV10 single point of a slab in our DFT code (32 atoms): 74 s on 16 vCPUs (AMD EPYC)."]}